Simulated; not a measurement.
{"material": "Pa-3 RuTe₂(100) on Fm-3m KBr(100)", "family": "junctions of semiconductors and insulators", "design": {"substrate": "KBr", "film": "RuTe2", "fit": 1}, "method": "One abrupt interface between two stoichiometric slabs in vacuum, at 0 K, with the film strained to the substrate. Indices are on the axes of each space group's standard setting. Each crystal was relaxed beforehand in r²SCAN+rVV10 in VASP. The learned potential PET-MAD ranked its faces and endings, and with D3 chose the arrangement, and but for magnetic metals and some other magnets set the film's thinning and inner displacements and each slab's far face, which DFT holds as they are. r²SCAN+rVV10 in our DFT code (PAW, 480 eV, dipole correction) relaxed up to 6 Å on each side of the interface, and the same atoms of each slab alone, for up to three pairs of endings. The values are those of the pair with the highest work of separation less the cost of its two cuts, which is the potential's less what the bare slabs gain in DFT. Band edges are those of the unstrained bulk crystals in HSE06, plus any spin–orbit shift from r²SCAN in VASP, lined up by the atoms' potentials in each slab's middle, and followed to the interface along any field there.", "check_against_measurements": {"summary": "The valence offsets were compared with published measurements on 103 pairs, whatever face was measured, and the conduction offsets on 40, many of them derived from measured gaps. They were 0.91 and 0.93 eV off (root mean square). Half of the valence offsets were within 0.38 eV, but 19 missed by over 1 eV, and the worst by 3.9 eV. Sorted afterwards, those with a face that is said to be made neutral by a partly filled plane, or with a warning of a field, did no better than predicting no change, and those with a gap of over 6 eV were about 1.2 eV off. The work and the dipole are unchecked. About a fifth of the library was added after this comparison: most of its magnets, ordered alloys and semimetals, every crystal of over 24 atoms, and those with Pr, Nd or a noble gas.", "properties": {"valence offset": {"bar": "missed, with a mean error in a change of 0.92 eV, against a bar of 0.35 and 1.76 for predicting no change", "least_change_taken_as_resolved": "0.95 eV"}, "conduction offset": {"bar": "missed, with a mean error in a change of 0.70 eV, against a bar of 0.35 and 1.42 for predicting no change", "least_change_taken_as_resolved": "0.95 eV"}}}, "known_limit": "Our DFT code often warns that a k-mesh, which is shifted off Γ, lacks the crystal's symmetry. For 107 bulk crystals with that warning, the HSE06 gaps were within 0.1 eV of VASP's. Its effect on the slabs is untested.", "warnings": ["Nothing tests how far the two crystals would react in time, or whether this interface could be grown. Other faces, endings or oxygen contents can give very different values."], "substrate": {"formula": "KBr", "space_group": "Fm-3m", "lattice_lengths_A": [6.545, 6.545, 6.545], "face": "(100)", "cells_in_the_ending": 1, "outer_planes_before_relaxing": "KBr, KBr at 3.3 Å", "on_the_relaxed_bare_face": "each element's outermost atom lies at a depth of 0.0 Å for Br and 0.0 Å for K", "hse06_gap_eV": 5.52, "r2scan_rvv10_gap_without_spin_orbit_coupling_eV": 5.05, "spin_orbit_coupling_included": true, "bare_ionisation_energy_eV": 6.5, "bare_electron_affinity_eV": 0.98}, "film": {"formula": "RuTe2", "space_group": "Pa-3", "lattice_lengths_A": [6.417, 6.417, 6.417], "face": "(100)", "cells_in_the_ending": 1, "outer_planes_before_relaxing": "Te₂, Ru₂ at 0.8 Å, Te₂ at 1.6 Å", "on_the_relaxed_bare_face": "each element's outermost atom lies at a depth of 0.0 Å for Te and 0.9 Å for Ru", "note": "The lattice lengths are the unstrained crystal's, and the bare levels the strained film's.", "hse06_gap_eV": 0.7, "r2scan_rvv10_gap_without_spin_orbit_coupling_eV": 0.26, "spin_orbit_coupling_included": true, "bare_ionisation_energy_eV": 5.66, "bare_electron_affinity_eV": 4.96}, "fit": "1 cell of RuTe₂(100) on 2 of KBr(100), with [001] along [001], in 42.8 Å² and 66 atoms; the film is strained by +2.0% and +2.0% in the plane and −0.7% along its normal", "values": {"valence_offset_eV": 1.56, "conduction_offset_eV": -3.26, "work_of_separation_J_per_m2": 0.28, "shortest_distance_across_A": 3.47, "interface_dipole_eV": 0.72, "alignment": "straddling (type I), with the lower conduction edge in RuTe₂ and the higher valence edge in RuTe₂"}, "standard_errors": {}, "definitions": {"valence_offset_eV": "The film's valence edge less the substrate's.", "conduction_offset_eV": "The film's conduction edge less the substrate's.", "work_of_separation_J_per_m2": "The energy to part the interface into two relaxed slabs, with the film still strained.", "shortest_distance_across_A": "The shortest distance between an atom of the substrate and one of the film.", "interface_dipole_eV": "How far joining raises the film's levels against the substrate's, from where a common vacuum level puts them."}, "search": ["the learned potential PET-MAD, with D3's dispersion, relaxed 32 placings, and has a work of separation of 0.30 J/m² for this one", "KBr ends, before relaxing and in one cell of its face, in KBr, KBr at 3.3 Å", "RuTe₂ ends, before relaxing and in one cell of its face, in Te₂, Ru₂ at 0.8 Å, Te₂ at 1.6 Å"], "other_endings": [], "bonding": "shortest distance across 3.47 Å (Te–K, the film's atom first); contacts within 1.17 times their covalent radii and 0.7 Å of both atoms' shortest: Te–K 4.7 per nm² at 3.47 Å", "structure": {"cell_A": [[4.628, 4.628, 0.0], [-4.628, 4.628, 0.0], [0.0, 0.0, 53.76]], "symbols": "K Br K Br K Br K Br K Br K Br K Br K Br K Br K Br K Br K Br Te Te Ru Ru Te Te Te Te Ru Ru Te Te Te Te Ru Ru Te Te Te Te Ru Ru Te Te Te Te Ru Ru Te Te Te Te Ru Ru Te Te Te Te Ru Ru Te Te", "substrate_atoms": 24, "positions_from_the_learned_potential_A": [[-2.31, 6.94, 6.8], [-0.0, 4.63, 6.79], [-4.62, 4.64, 10.06], [2.31, 2.31, 10.07], [2.31, 2.31, 13.34], [-0.0, 4.63, 13.34], [0.0, 0.0, 16.61], [-2.31, 6.94, 16.61], [-2.29, 6.93, 19.92], [0.02, 4.61, 19.86], [4.6, 4.62, 23.09], [-2.28, 6.89, 23.19], [-2.31, 2.31, 6.8], [-0.0, 9.25, 6.79], [0.01, 4.64, 10.06], [2.31, 6.94, 10.07], [2.31, 6.94, 13.34], [4.63, 4.63, 13.34], [0.0, 4.63, 16.61], [2.31, 6.94, 16.61], [-2.31, 2.32, 19.92], [-4.62, 4.63, 19.86], [0.0, 4.6, 23.1], [2.28, 6.97, 23.21], [-0.16, 7.78, 46.97], [-1.43, 4.42, 46.97], [2.14, 6.83, 46.06], [-2.37, 6.71, 46.06], [-0.15, 0.98, 45.51], [1.03, 4.42, 45.51], [-1.28, 6.72, 43.79], [-2.48, 3.3, 43.79], [-0.17, 4.41, 43.02], [-0.17, 9.03, 43.03], [0.97, 2.09, 42.23], [2.14, 5.54, 42.23], [-0.17, 7.86, 40.64], [-1.35, 4.41, 40.64], [2.14, 6.72, 39.84], [-2.49, 6.72, 39.84], [-0.17, 0.96, 39.05], [1.0, 4.41, 39.05], [-1.31, 6.72, 37.45], [-2.49, 3.27, 37.46], [-0.17, 4.41, 36.66], [-0.17, 9.04, 36.66], [0.97, 2.09, 35.86], [2.14, 5.54, 35.86], [-0.17, 7.86, 34.27], [-1.35, 4.41, 34.27], [2.14, 6.72, 33.47], [-2.49, 6.72, 33.47], [-0.17, 0.96, 32.68], [1.0, 4.41, 32.68], [-1.28, 6.73, 31.09], [-2.48, 3.3, 31.09], [-0.15, 4.42, 30.29], [-0.16, 9.05, 30.29], [0.96, 2.11, 29.53], [2.15, 5.54, 29.53], [-0.18, 7.85, 27.83], [-1.37, 4.4, 27.84], [2.14, 6.64, 27.25], [2.05, 2.1, 27.25], [-0.17, 1.03, 26.38], [1.08, 4.41, 26.38]], "relaxed_positions_A": [[-2.31, 6.94, 6.8], [0.0, 4.63, 6.79], [-4.62, 4.64, 10.06], [2.31, 2.31, 10.07], [2.31, 2.31, 13.34], [0.0, 4.63, 13.34], [0.0, 0.0, 16.61], [-2.31, 6.94, 16.61], [-2.3, 6.93, 19.92], [0.02, 4.62, 19.86], [4.62, 4.61, 23.08], [-2.26, 6.91, 23.25], [-2.31, 2.31, 6.8], [0.0, 9.25, 6.79], [0.01, 4.64, 10.06], [2.31, 6.94, 10.07], [2.31, 6.94, 13.34], [4.63, 4.63, 13.34], [0.0, 4.63, 16.61], [2.31, 6.94, 16.61], [-2.31, 2.32, 19.92], [-4.63, 4.63, 19.86], [0.0, 4.61, 23.08], [2.3, 6.98, 23.26], [-0.16, 7.78, 46.95], [-1.43, 4.41, 46.95], [2.13, 6.83, 46.04], [-2.38, 6.71, 46.04], [-0.16, 0.98, 45.49], [1.03, 4.42, 45.49], [-1.28, 6.72, 43.77], [-2.49, 3.3, 43.77], [-0.18, 4.41, 43.01], [-0.17, 9.03, 43.01], [0.96, 2.09, 42.21], [2.14, 5.54, 42.22], [-0.17, 7.85, 40.62], [-1.35, 4.4, 40.62], [2.14, 6.72, 39.83], [-2.49, 6.72, 39.83], [-0.18, 0.95, 39.03], [1.0, 4.4, 39.03], [-1.31, 6.72, 37.44], [-2.49, 3.27, 37.44], [-0.18, 4.4, 36.64], [-0.17, 9.03, 36.64], [0.96, 2.09, 35.84], [2.14, 5.54, 35.85], [-0.17, 7.85, 34.25], [-1.35, 4.4, 34.25], [2.14, 6.72, 33.46], [-2.49, 6.72, 33.45], [-0.18, 0.95, 32.66], [1.0, 4.4, 32.66], [-1.3, 6.72, 31.07], [-2.49, 3.28, 31.07], [-0.17, 4.41, 30.26], [-0.17, 9.04, 30.26], [0.96, 2.1, 29.5], [2.14, 5.54, 29.5], [-0.18, 7.84, 27.82], [-1.37, 4.41, 27.82], [2.15, 6.64, 27.22], [2.06, 2.1, 27.22], [-0.16, 1.05, 26.37], [1.1, 4.42, 26.37]], "largest_force_eV_per_A": 0.033}, "run_times": ["structure search with the learned potential PET-MAD and D3 (66 atoms): 148 s on 16 vCPUs (Intel Xeon).", "r²SCAN+rVV10 potentials and edges of a bulk crystal in our DFT code, 2 runs (2 to 12 atoms): 4 to 9 s each on 16 vCPUs (AMD EPYC).", "HSE06 band edges of a bulk crystal in our DFT code, 2 runs (2 to 12 atoms): 13 to 16 s each on 16 vCPUs (Intel Xeon).", "r²SCAN+rVV10 relaxation of a slab in our DFT code, 3 runs (24 to 66 atoms): 30 to 315 s each on 16 vCPUs (Intel Xeon).", "r²SCAN+rVV10 single point of a slab in our DFT code, 3 runs (24 to 66 atoms): 31 to 143 s each on 16 vCPUs (Intel Xeon)."]}